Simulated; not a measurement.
{"material": "amorphous Al₅₀Si₂₉Ta₂₁ oxide", "family": "silicate, aluminate and oxynitride glasses", "design": {"Al": 50, "Mg": 0, "Sr": 0, "La": 0, "Y": 0, "Sc": 0, "Ta": 21, "Ti": 0, "nitrogen": 0}, "nominal_atomic_percent": {"Al": 17.51, "Si": 10.16, "Ta": 7.36, "O": 64.97}, "method": "One small cell of this glass, which a learned potential quenched from the melt. r²SCAN in the DFT code relaxed the atoms without spin, in a cell whose volume the potential had set, and HSE06 was run on the result. A gap lies between a cell's highest filled and lowest empty levels at Γ, so tail and defect states count. The formation energy is from the elements' crystals and O₂ and N₂ molecules, with no correction. The quench is many orders of magnitude faster than any real melt's, and the glass has no hydrogen or pores, so a deposited film may be denser or lighter. This composition may crystallise or unmix when it is really melted.", "check_against_measurements": "None of these values has been checked against measurements.", "atoms_in_the_cell": {"Al": 14, "O": 52, "Si": 8, "Ta": 6}, "shows_crystalline_order": false, "formation_energy_ev_per_atom": -3.0, "r2scan_gap_ev": 4.021, "hse06_gap_ev": 5.178, "relaxation": {"converged": true, "steps": 7, "energy_change_ev": -0.169, "largest_force_left_ev_per_angstrom": 0.056}, "structure_from_the_learned_potential": {"cubic_cell_side_angstrom": 10.347, "positions_angstrom": {"Al": [[7.881, 3.921, 2.15], [6.323, 4.457, 0.169], [9.819, 6.901, 5.67], [4.118, 10.038, 9.827], [1.546, 1.06, 8.127], [4.018, 6.27, 4.158], [8.733, 0.592, 8.219], [3.412, 3.267, 3.379], [1.429, 9.778, 0.318], [8.552, 6.533, 0.145], [6.703, 9.979, 0.281], [2.267, 10.318, 5.267], [3.71, 5.982, 1.497], [5.565, 1.687, 1.669]], "O": [[7.213, 1.459, 7.568], [2.578, 7.916, 8.165], [3.057, 6.473, 5.607], [2.501, 2.242, 7.32], [2.332, 5.892, 0.528], [4.832, 6.81, 8.331], [0.852, 1.003, 4.966], [4.275, 1.962, 2.705], [0.824, 0.933, 1.061], [0.626, 8.745, 1.571], [5.309, 0.797, 0.192], [5.617, 6.575, 4.664], [7.874, 5.041, 0.81], [10.146, 6.176, 10.015], [3.963, 0.221, 5.659], [1.643, 9.957, 6.94], [8.942, 10.183, 6.558], [7.26, 8.51, 3.823], [7.673, 4.682, 3.676], [7.147, 4.071, 6.797], [8.842, 2.63, 5.113], [6.396, 3.217, 1.477], [0.23, 7.73, 6.924], [1.759, 3.203, 2.766], [5.122, 2.324, 6.853], [4.922, 9.462, 3.17], [9.261, 2.897, 2.115], [10.22, 1.465, 8.334], [3.901, 4.945, 2.932], [8.016, 6.719, 5.691], [5.195, 5.909, 0.422], [2.527, 0.37, 9.453], [6.693, 0.57, 4.746], [7.244, 6.772, 9.361], [10.011, 5.149, 5.697], [8.009, 10.196, 9.596], [6.199, 8.706, 6.188], [2.371, 9.421, 3.766], [1.743, 5.413, 8.367], [6.842, 0.288, 2.048], [0.905, 3.798, 10.282], [4.912, 10.094, 8.197], [8.356, 7.783, 1.378], [9.198, 10.246, 3.409], [0.542, 9.142, 9.232], [3.617, 7.339, 2.688], [5.518, 8.605, 10.296], [10.1, 7.458, 4.039], [6.162, 3.516, 9.111], [3.42, 3.356, 5.082], [4.003, 4.477, 7.377], [3.155, 9.402, 1.084]], "Si": [[3.634, 3.09, 6.623], [5.715, 7.114, 9.622], [3.447, 9.002, 2.663], [1.153, 8.636, 7.845], [6.436, 9.915, 3.488], [1.169, 5.382, 9.889], [6.744, 7.585, 5.136], [6.445, 2.904, 7.679]], "Ta": [[0.624, 2.689, 1.435], [8.34, 4.447, 5.381], [5.557, 0.153, 6.542], [9.386, 0.825, 5.055], [3.213, 6.227, 7.455], [9.537, 8.519, 2.634]]}}, "structure_relaxed_by_dft": {"cubic_cell_side_angstrom": 10.347, "positions_angstrom": {"Al": [[7.906, 3.933, 2.179], [6.384, 4.475, 0.172], [9.806, 6.912, 5.655], [4.108, 10.078, 9.831], [1.524, 1.082, 8.14], [3.988, 6.27, 4.179], [8.747, 0.582, 8.228], [3.402, 3.241, 3.351], [1.424, 9.775, 0.314], [8.588, 6.563, 0.139], [6.721, 9.949, 0.263], [2.254, 0.008, 5.298], [3.709, 5.983, 1.515], [5.592, 1.685, 1.641]], "O": [[7.216, 1.459, 7.6], [2.581, 7.915, 8.11], [2.997, 6.432, 5.614], [2.476, 2.248, 7.313], [2.38, 5.86, 0.483], [4.833, 6.78, 8.344], [0.838, 1.045, 4.967], [4.276, 1.968, 2.636], [0.77, 0.909, 1.046], [0.691, 8.69, 1.585], [5.352, 0.803, 0.153], [5.584, 6.605, 4.693], [7.939, 5.047, 0.825], [10.19, 6.217, 10.01], [3.969, 0.247, 5.659], [1.617, 9.981, 6.958], [8.98, 10.247, 6.515], [7.254, 8.51, 3.822], [7.681, 4.716, 3.692], [7.115, 4.068, 6.808], [8.811, 2.668, 5.153], [6.425, 3.229, 1.482], [0.207, 7.757, 6.905], [1.774, 3.192, 2.68], [5.111, 2.282, 6.886], [4.915, 9.468, 3.181], [9.249, 2.869, 2.172], [10.211, 1.465, 8.405], [3.904, 4.938, 2.948], [7.997, 6.721, 5.678], [5.219, 5.899, 0.452], [2.515, 0.402, 9.476], [6.689, 0.579, 4.725], [7.248, 6.737, 9.368], [9.979, 5.16, 5.739], [8.03, 10.125, 9.577], [6.205, 8.722, 6.2], [2.379, 9.44, 3.806], [1.728, 5.389, 8.331], [6.836, 0.268, 2.033], [0.858, 3.8, 10.29], [4.873, 10.062, 8.189], [8.396, 7.815, 1.367], [9.221, 10.254, 3.385], [0.55, 9.109, 9.238], [3.584, 7.342, 2.707], [5.52, 8.586, 10.292], [10.09, 7.435, 4.008], [6.168, 3.515, 9.131], [3.438, 3.273, 5.059], [4.002, 4.458, 7.332], [3.163, 9.425, 1.101]], "Si": [[3.629, 3.063, 6.615], [5.721, 7.096, 9.632], [3.439, 9.014, 2.683], [1.156, 8.635, 7.836], [6.435, 9.917, 3.487], [1.179, 5.365, 9.867], [6.733, 7.607, 5.137], [6.434, 2.894, 7.695]], "Ta": [[0.582, 2.664, 1.414], [8.313, 4.47, 5.407], [5.553, 0.163, 6.562], [9.367, 0.874, 5.02], [3.214, 6.207, 7.466], [9.583, 8.538, 2.626]]}}, "run_times": ["a learned potential's quench at 7 K/ps in LAMMPS, 4 melts to a run, 4 runs (400 to 403 atoms): 3,560 to 3,664 s each on 4 vCPUs (AMD EPYC).", "a learned potential's quench of 6 small cells in LAMMPS (80 atoms): 194 s on 4 vCPUs (AMD EPYC).", "r²SCAN relaxation, 6 runs (80 atoms): 19 to 188 s each on 16 vCPUs (AMD EPYC, Intel Xeon).", "r²SCAN single point, 6 runs (80 atoms): 8 to 23 s each on 16 vCPUs (Intel Xeon).", "HSE06 single point, 6 runs (80 atoms): 17 to 35 s each on 16 vCPUs (AMD EPYC, Intel Xeon)."]}